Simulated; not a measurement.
{"film": "amorphous InGaZnO₄ of low density (4.75 g/cm³)", "defect": "an oxygen vacancy", "series": "Oxygen vacancies in amorphous InGaZnO₄ of low density (4.75 g/cm³), from site to site", "method": "Plane-wave PAW DFT in our DFT code, at the one k-point (¼, ¼, ¼) and at the film's own fixed lattice. r²SCAN found the structures, with the middle of a smooth cutoff at 330 eV in the searches and then at 540 eV. HSE06, DD-PBE0 and HISS are single points at those structures, at 510 eV. DD-PBE0 has 1/ε∞ = 0.337 of exact exchange, by the film's calculated ε∞, and HISS is a double range-separated hybrid. An even number of electrons was relaxed without spin, and then tested for a lower magnetic state in r²SCAN, but in the hybrids only at saddles with a narrow gap. \"HSE06, relaxed\" is no single point, but has each structure converged again in HSE06. At each charge DFT relaxed starting structures about the site, and for a full shell that stayed there a learned potential proposed more. The lowest form at the site was taken, which needn't be the lowest in the cell. Where hops were searched, it then settled, step by step, into any lower minimum that it reaches with its electrons kept, either over less than 0.2 eV or, if that minimum is no hop away, by a way no higher than its lowest hop. Values are for the settled form unless they say otherwise. A vacancy lies at that O site of the perfect film which is left over when all O are matched to those by the least movement, so it can move while trapped electrons stay on some of the same metals. An ionised one often settles at another site, and its main level then includes that move. Annealing, which wasn't done, would let an ionised one find lower sites and the glass close up further about it, and so raise its levels. A hop moves an O or H by over 1.5 Å to another site, or changes what an H is bonded to. It keeps any trapped electrons at every minimum and saddle on its way, and in r²SCAN has a barrier back of at least 0.15 eV. Its barrier is r²SCAN's highest saddle over the start, with no zero-point energy or correction for images. Where it has several, those within 0.1 eV of that one were tested too, and some lower ones, as where its prefactor is large. Its rate adds the waiting time over any of them that lengthens the wait by a quarter or more in some method. An untested one may still be the slowest. A rate is along that one way, and counts no time in any minimum but the start. A hop's end may fall further. A single hop may be undone, so these aren't the activation energies of diffusion. Climbing-image nudged elastic bands (NEBs) ran towards the likeliest neighbouring minima. A saddle was sought at each hump, and any that converged was relaxed down both sides, until saddles, or NEBs with no hump, joined the two ends, or a few rounds had run. The lowest hops found are given, with each sort of end in turn. Rates are from harmonic transition-state theory with quantum modes and no thermal expansion, times Skodje and Truhlar's tunnelling factor for a parabolic barrier. A prefactor is one saddle's rate divided by exp(−barrier/kT), so it includes the zero-point energy, which the barrier leaves out. Every method's rate has r²SCAN's prefactor, in which any other mode within 15 cm⁻¹ of zero counts as 15. The modes are the whole cell's, at the lower cutoff. Structures and charges are r²SCAN's. In, Ga and Zn count as bonded to O within 2.65, 2.35 and 2.5 Å, and to H within 2.45, 2.2 and 2.25. A bond to O is broken or made if it passes that by 0.15 Å on both sides. Coordinates are in Å from the O, the vacant site, the H or the middle of two H.", "film's_making": "The film is modelled by 8 cubic, periodic and stoichiometric cells of 168 atoms, with no surface and no hydrogen of their own. A learned potential cooled each from a melt, at 10 K/ps from 1,900 to 700 K, in a swollen box that it then released, which left it less dense, with wider voids. r²SCAN relaxed the cells to zero pressure, though a cube keeps a shear stress of about 1 GPa, and aged them: it put a vacancy (neutral, and +2) or a proton at each O, or a hydride beside each metal atom, relaxed, undid that and relaxed again, and kept any form that was over 0.04 eV lower with no O–O or metal–metal bond. A wider search can still find lower ones. A sputtered or ALD film isn't made so, and its structure may differ.", "known_errors": "At 34 sites r²SCAN's search was repeated with twice the effort and another seed. Of their 50 lowest barriers, 37 stayed within 0.05 eV. The rest moved by a median of 24%, and three several-fold, mostly as the defect began in another form. At the full cutoff and with opposite finite differences, 12 hops' r²SCAN prefactors moved by 0.08 of a decade (root mean square; 20%), but the harmonic approximation itself wasn't tested. Converged again in cells eight times as large, in r²SCAN at the lower cutoff, 61 barriers moved by 0.10 eV (root mean square; 12% of their mean), and most where the defect rearranges the film widely. Nine more had saddles whose filled level lay over r²SCAN's conduction edge or within 0.3 eV of it, and at least four of those ionised. Even with their electrons kept at the defect, the nine fell by 25% on average (17% in HSE06 at those structures), and two by over 75%. At the same structures, 31 r²SCAN barriers differed in VASP by 0.05 eV (root mean square; 6%). Against the RPA at the same structures, 36 barriers of defects with H were on average 12% lower in r²SCAN, and 7 to 8% in HSE06 and DD-PBE0, while HISS's scattered by 12%. For 24 of bare vacancies, the root mean square difference was 5% in HSE06 and DD-PBE0, 10% in r²SCAN and 14% in HISS. ", "lab_check": "We found no measured barrier or rate that is known to be this defect's, so these values are unchecked. Models of films' anneals and transistors' drift that were built on like calculations have missed their tests against measurements.", "cell": {"atoms": "In24 Ga24 Zn24 O96", "side_Å": 13.74, "film's_density_g/cm³": 4.75}, "site": "cell 7, site 148 (InGaZn), an O that was chosen at random, apart from its cell's others", "charges": [{"charge": "+2", "start": {"vacant_O_site_in_the_perfect_film,_which_isn't_the_chosen_one": {"its_metals_(and_how_many_O_each_has)": "Ga at 1.89 Å (4 O), Zn at 2.01 Å (4 O), Zn at 2.03 Å (4 O), Ga at 2.08 Å (5 O)", "Bader_charge_e": -1.31, "electron's_potential_energy_over_the_mean_at_O_eV": -0.07}}, "search": "18 relaxations at neighbouring places, 64 NEBs and 69 saddles", "hops": [{"hop": "the vacancy moves", "saddles_on_the_way": 2, "film's_change": {"furthest_move": "O by 2.20 Å", "move_over_0.5_Å": "3 O, 5 Zn, 1 Ga and 1 In", "bonds_broken": "2 In–O and 5 Zn–O", "bonds_made": "1 Ga–O and 4 Zn–O"}, "saddle": {"its_unstable_mode_moves_most": "O", "moving_O's_metals": "Ga at 1.81 Å (4 O), Zn at 1.90 Å (4 O)", "atoms_within_3.5_Å_of_the_moving_O_xyz": "O 0.00 0.00 0.00; Ga -1.14 -1.14 -0.83; Zn -0.20 1.86 -0.34; O 1.27 -1.77 1.65; Ga -0.04 -0.94 2.59; O -0.48 -1.30 -2.54; O -2.94 -0.51 -0.59; O -1.65 1.97 -1.63; O 0.28 2.83 1.17; O -1.06 -2.93 -0.24; In 1.73 -1.00 -2.43; Zn -2.86 0.03 1.53; O -1.84 -1.39 2.33; O 0.30 0.77 3.20; Zn 3.33 0.65 0.61; Ga -0.67 2.25 2.59", "imaginary_wavenumber_cm⁻¹": 127}, "end": {"metals_about_the_emptied_site": "InZn2"}, "end_over_the_start_eV": {"r²SCAN": 0.26, "HSE06": 0.27, "DD-PBE0": 0.25, "HISS": 0.22, "HSE06, relaxed": 0.31}, "barrier_eV": {"r²SCAN": 0.77, "HSE06": 0.77, "DD-PBE0": 0.78, "HISS": 0.75, "HSE06, relaxed": 0.81}, "barrier's_range_across_methods": {"eV": 0.06, "percent_of_their_mean": 8}, "zero-point_change_eV": 0.02, "rates": {"100 °C": {"prefactor_THz": 0.58, "log10_of_the_rate_per_second": {"r²SCAN": 1.4, "HSE06": 1.3, "DD-PBE0": 1.3, "HISS": 1.7, "HSE06, relaxed": 0.8}, "range_in_decades": 0.9}, "250 °C": {"prefactor_THz": 0.68, "log10_of_the_rate_per_second": {"r²SCAN": 4.4, "HSE06": 4.4, "DD-PBE0": 4.4, "HISS": 4.6, "HSE06, relaxed": 4.0}, "range_in_decades": 0.6}, "400 °C": {"prefactor_THz": 0.73, "log10_of_the_rate_per_second": {"r²SCAN": 6.1, "HSE06": 6.1, "DD-PBE0": 6.1, "HISS": 6.3, "HSE06, relaxed": 5.8}, "range_in_decades": 0.5}}}, {"hop": "the vacancy moves", "saddles_on_the_way": 5, "at_the_highest": "a rearrangement on the way", "film's_change": {"furthest_move": "O by 2.85 Å", "move_over_0.5_Å": "7 O, 1 In and 3 Zn", "bonds_broken": "3 In–O, 1 Ga–O and 2 Zn–O", "bonds_made": "2 In–O, 2 Ga–O and 3 Zn–O"}, "saddle": {"its_unstable_mode_moves_most": "O", "moving_O's_metals": "Zn at 1.88 Å (4 O), Zn at 1.99 Å (4 O), In at 2.10 Å (5 O)", "atoms_within_3.5_Å_of_the_moving_O_xyz": "O 0.00 0.00 0.00; Zn 0.04 1.54 -1.08; Zn 0.37 -0.26 1.94; In 0.20 -1.88 -0.91; Ga 2.66 0.65 -0.08; O 1.88 1.23 -1.76; O 2.48 -0.19 1.65; O 1.80 -2.47 0.18; O -1.58 -1.90 -1.92; O 0.78 1.54 2.63; O -0.39 0.86 -3.17; O -0.93 -3.14 0.66; O 0.26 3.31 -0.48; Zn -1.93 -0.32 -2.81; O -0.58 -1.39 3.12", "imaginary_wavenumber_cm⁻¹": 97}, "end": {"metals_about_the_emptied_site": "In2Zn2"}, "end_over_the_start_eV": {"r²SCAN": 0.6, "HSE06": 0.81, "DD-PBE0": 0.94, "HISS": 1.01, "HSE06, relaxed": 0.81}, "barrier_eV": {"r²SCAN": 0.85, "HSE06": 0.97, "DD-PBE0": 1.09, "HISS": 1.14, "HSE06, relaxed": 1.0}, "barrier's_range_across_methods": {"eV": 0.29, "percent_of_their_mean": 29}, "zero-point_change_eV": -0.05, "rates": {"100 °C": {"prefactor_THz": 8.9, "log10_of_the_rate_per_second": {"r²SCAN": 1.5, "HSE06": -0.1, "DD-PBE0": -1.8, "HISS": -2.5, "HSE06, relaxed": -0.6}, "range_in_decades": 3.9}, "250 °C": {"prefactor_THz": 7.0, "log10_of_the_rate_per_second": {"r²SCAN": 4.6, "HSE06": 3.5, "DD-PBE0": 2.3, "HISS": 1.8, "HSE06, relaxed": 3.2}, "range_in_decades": 2.8}, "400 °C": {"prefactor_THz": 6.3, "log10_of_the_rate_per_second": {"r²SCAN": 6.4, "HSE06": 5.5, "DD-PBE0": 4.6, "HISS": 4.2, "HSE06, relaxed": 5.3}, "range_in_decades": 2.2}}}, {"hop": "the vacancy moves", "saddles_on_the_way": 4, "film's_change": {"furthest_move": "O by 1.84 Å", "move_over_0.5_Å": "9 O, 2 Ga, 2 Zn and 1 In", "bonds_broken": "1 In–O, 2 Ga–O and 4 Zn–O", "bonds_made": "2 Ga–O and 5 Zn–O"}, "saddle": {"its_unstable_mode_moves_most": "O", "moving_O's_metals": "Ga at 1.80 Å (4 O), In at 2.19 Å (5 O)", "atoms_within_3.5_Å_of_the_moving_O_xyz": "O 0.00 0.00 0.00; Ga -0.02 0.67 -1.67; In -1.16 -1.31 1.31; Zn 1.79 -1.56 0.79; Zn -1.35 1.73 1.31; O -0.63 0.42 2.51; O 2.48 0.18 1.18; Ga 1.22 0.73 2.40; O -1.86 0.91 -1.94; O 0.53 -2.16 2.11; O 1.13 0.16 -2.94; O -2.82 -1.59 0.13; Zn -3.16 0.06 -0.75; O 0.09 2.79 -1.97", "imaginary_wavenumber_cm⁻¹": 140}, "end": {"metals_about_the_emptied_site": "InGa2"}, "end_over_the_start_eV": {"r²SCAN": 0.95, "HSE06": 1.08, "DD-PBE0": 1.12, "HISS": 1.11, "HSE06, relaxed": 1.11}, "barrier_eV": {"r²SCAN": 1.15, "HSE06": 1.26, "DD-PBE0": 1.31, "HISS": 1.3, "HSE06, relaxed": 1.3}, "barrier's_range_across_methods": {"eV": 0.16, "percent_of_their_mean": 13}, "zero-point_change_eV": 0.03, "rates": {"100 °C": {"prefactor_THz": 0.59, "log10_of_the_rate_per_second": {"r²SCAN": -3.7, "HSE06": -5.3, "DD-PBE0": -5.9, "HISS": -5.9, "HSE06, relaxed": -5.8}, "range_in_decades": 2.2}, "250 °C": {"prefactor_THz": 0.72, "log10_of_the_rate_per_second": {"r²SCAN": 0.8, "HSE06": -0.3, "DD-PBE0": -0.7, "HISS": -0.7, "HSE06, relaxed": -0.6}, "range_in_decades": 1.6}, "400 °C": {"prefactor_THz": 0.78, "log10_of_the_rate_per_second": {"r²SCAN": 3.3, "HSE06": 2.4, "DD-PBE0": 2.1, "HISS": 2.1, "HSE06, relaxed": 2.2}, "range_in_decades": 1.2}}}]}, {"charge": "0", "start": {"vacant_O_site_in_the_perfect_film": {"its_metals_(and_how_many_O_each_has)": "Ga at 1.83 Å (4 O), Zn at 2.00 Å (4 O), In at 2.06 Å (5 O)", "Bader_charge_e": -1.28, "electron's_potential_energy_over_the_mean_at_O_eV": -0.08}, "trapped_electrons": {"of_the_highest_filled_level": "In with 4 O has 18% (and gains 0.63 e), Ga with 3 O has 18% (and gains 0.58 e)", "closest_of_those_metals": "In–Ga at 2.95 Å, against 3.49 in the perfect film"}}, "search": "13 relaxations at neighbouring places, 16 NEBs and 13 saddles", "ionising": "It can give electrons to the conduction band. In r²SCAN the lowest such way found has its top 0.75 eV over the start. That is only an upper bound, and has no rate, since the band lies well over its true edge at this k-point. That way is lower than any hop that was found at this charge, so in r²SCAN it would probably ionise first.", "hops": [{"hop": "the vacancy moves", "saddles_on_the_way": 2, "film's_change": {"furthest_move": "O by 3.37 Å", "move_over_0.5_Å": "1 O and 1 Ga", "bonds_broken": "2 In–O and 2 Ga–O", "bonds_made": "1 Ga–O and 1 Zn–O"}, "saddle": {"its_unstable_mode_moves_most": "O", "moving_O's_metals": "Ga at 2.07 Å (5 O), In at 2.11 Å (4 O), Ga at 2.18 Å (4 O), In at 2.28 Å (5 O)", "atoms_within_3.5_Å_of_the_moving_O_xyz": "O 0.00 0.00 0.00; Ga -1.55 0.00 1.37; In 1.60 1.38 0.09; Ga -1.53 -0.29 -1.53; In 1.16 -1.61 -1.12; O -2.34 0.68 -0.23; O 1.33 -2.37 0.87; O 2.89 -0.10 -0.57; O -0.01 -0.41 2.94; Ga 0.05 -2.15 2.12; O -1.73 -1.89 1.65; O 1.24 2.52 -1.59; O -1.07 0.74 -3.06", "imaginary_wavenumber_cm⁻¹": 212}, "end": {"trapped_electrons": {"of_the_highest_filled_level": "Ga with 3 O has 18% (and gains 0.55 e), In with 4 O has 18% (and gains 0.61 e)", "closest_of_those_metals": "Ga–In at 2.67 Å, against 3.45 in the perfect film"}, "metals_about_the_emptied_site": "In2Ga2"}, "end_over_the_start_eV": {"r²SCAN": -0.93, "HSE06": -1.0, "DD-PBE0": -1.05, "HISS": -1.12, "HSE06, relaxed": -1.01}, "barrier_eV": {"r²SCAN": 1.46, "HSE06": 1.67, "DD-PBE0": 2.03, "HISS": 2.18, "HSE06, relaxed": 1.66}, "barrier's_range_across_methods": {"eV": 0.72, "percent_of_their_mean": 40}, "zero-point_change_eV": -0.07, "rates": {"100 °C": {"prefactor_THz": 1200.0, "log10_of_the_rate_per_second": {"DD-PBE0": -12.3}}, "250 °C": {"prefactor_THz": 1000.0, "log10_of_the_rate_per_second": {"DD-PBE0": -4.6}}, "400 °C": {"prefactor_THz": 920.0, "log10_of_the_rate_per_second": {"DD-PBE0": -0.2}}}, "notes": ["At the saddle, in r²SCAN, HSE06, HISS and relaxed HSE06, the highest filled level lies over the conduction edge or within 0.3 eV of it, so in a larger cell the band may take its electrons."]}]}], "note_on_the_runs": "A run of rough relaxations has up to four, with the time of all and the steps of the longest.", "run_times": ["rough r²SCAN relaxations of a search, in our DFT code, 7 runs (167 atoms): 198 to 761 s each on 8 vCPUs (AMD EPYC).", "rough r²SCAN bands, with their saddles and descents, in our DFT code, 80 runs (167 atoms): 72 to 3,609 s each on 8 vCPUs (AMD EPYC, Intel Xeon).", "rough r²SCAN relaxations of a search, in our DFT code, 3 runs (167 atoms): 974 to 2,906 s each on 4 vCPUs (Intel Xeon).", "r²SCAN saddle search and single point, in our DFT code, 5 runs (167 atoms): 314 to 1,241 s each on 8 vCPUs (AMD EPYC, Intel Xeon).", "single points in HSE06, DD-PBE0, HISS, with the search for lower states, in our DFT code, 6 runs (167 atoms): 40 to 54 s each on one H100.", "HSE06 saddle search and single point, in our DFT code, 3 runs (167 atoms): 36 to 42 s each on one H100.", "r²SCAN relaxation and single point, in our DFT code, 4 runs (167 atoms): 250 to 600 s each on 8 vCPUs (AMD EPYC, Intel Xeon).", "HSE06 relaxation and single point, in our DFT code, 3 runs (167 atoms): 24 to 28 s each on one H100.", "the whole cell's rough r²SCAN force constants, by finite differences, in our DFT code, 4 runs (167 atoms): 201 to 300 s each on one H100.", "single points in HSE06, DD-PBE0, HISS, with the search for lower states, in our DFT code, 2 runs (167 atoms): 54 to 146 s each on one H200.", "HSE06 saddle search and single point, in our DFT code (167 atoms): 51 s on one H200.", "HSE06 relaxation and single point, in our DFT code (167 atoms): 27 s on one H200.", "the whole cell's rough r²SCAN force constants, by finite differences, in our DFT code, 2 runs (167 atoms): 207 to 241 s each on one H200."]}